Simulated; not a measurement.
{"solid": "Ti8C5", "about": "A crystal that was tested as a rival to conductors in their atomic layer deposition. It may be unstable, or no solid at these temperatures. It was relaxed from a database's structure, with no shaking. No other forms were searched, so this needn't be the lowest or the usual one.", "method": "Plane-wave PAW DFT, with no Hubbard U or spin–orbit coupling. rev-vdW-DF2 made the structures, and the other functionals are single points on those. Each energy had a search for lower electronic states, and is extrapolated to no smearing. optB88-vdW is close kin to rev-vdW-DF2, so their agreement shows little, and RPBE has no dispersion, which leaves layered and molecular crystals strained or unbound. Every functional's thermal terms come from rev-vdW-DF2's harmonic phonons (by phonopy), at a fixed volume, with no electronic, magnetic or configurational entropy. Melting, sublimation and other changes of phase are ignored.", "lab_check": "This sort of solid hasn't been checked against measurements here.", "formation_in_eV_an_atom": {"from": "solid Ti and graphite", "static_energy": {"rev-vdW-DF2": -0.8, "r²SCAN+rVV10": -0.877, "optB88-vdW": -0.796, "RPBE": -0.726}, "agreement_on_that": "The methods agree on the sign, and range over 0.15 eV an atom, or 19% of their mean.", "enthalpy_at_298_K": {"rev-vdW-DF2": -0.818, "r²SCAN+rVV10": -0.895, "optB88-vdW": -0.815, "RPBE": -0.744}, "free_energy_at_200_°C": {"rev-vdW-DF2": -0.793, "r²SCAN+rVV10": -0.869, "optB88-vdW": -0.789, "RPBE": -0.718}, "free_energy_at_300_°C": {"rev-vdW-DF2": -0.788, "r²SCAN+rVV10": -0.864, "optB88-vdW": -0.784, "RPBE": -0.714}, "free_energy_at_400_°C": {"rev-vdW-DF2": -0.783, "r²SCAN+rVV10": -0.86, "optB88-vdW": -0.779, "RPBE": -0.709}}, "in_rev-vdW-DF2": {"space_group": "R-3m (166)", "volume_in_Å³_an_atom": 12.26, "shortest_distances_in_Å": {"C–C": 3.032, "C–Ti": 2.099, "Ti–Ti": 2.895}, "structure": {"cell": {"a_Å": 6.063, "b_Å": 6.063, "c_Å": 6.063, "alpha": 60.493, "beta": 60.493, "gamma": 60.493}, "fractional_positions": "Ti 0.2497 0.7627 0.2497; Ti 0.2497 0.2497 0.7627; Ti 0.7627 0.2497 0.2497; Ti 0.2373 0.7503 0.7503; Ti 0.7503 0.2373 0.7503; Ti 0.7503 0.7503 0.2373; Ti 0.2449 0.2449 0.2449; Ti 0.7551 0.7551 0.7551; C 0.0000 0.0000 0.5000; C 0.5000 0.0000 0.0000; C 0.0000 0.5000 0.0000; C 0.5000 0.5000 0.5000; C 0.0000 0.0000 0.0000"}, "phonons": {"atoms_in_the_supercell": 52, "highest_in_cm⁻¹_with_no_LO–TO_splitting": 692, "zero_point_energy_in_eV_an_atom": 0.073, "entropy_at_298_K_in_J/K_a_mole_of_formula_units": 202.5}}, "run_times": ["rev-vdW-DF2 relaxation of a crystal (13 atoms): 8 s on 16 vCPUs (AMD EPYC).", "rev-vdW-DF2 single point, with a search for lower electronic states (13 atoms): 17 s on 16 vCPUs (AMD EPYC).", "r²SCAN+rVV10 single point, with a search for lower electronic states (13 atoms): 31 s on 16 vCPUs (AMD EPYC).", "optB88-vdW single point, with a search for lower electronic states (13 atoms): 13 s on 16 vCPUs (AMD EPYC).", "RPBE single point, with a search for lower electronic states (13 atoms): 13 s on 16 vCPUs (AMD EPYC).", "rev-vdW-DF2 forces for phonopy's finite displacements, in the DFT code (52 atoms): 232 s on 16 vCPUs (AMD EPYC)."]}